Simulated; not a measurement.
{"material": "amorphous La₅₆Si₄₄ oxynitride with 11% N", "family": "silicate, aluminate and oxynitride glasses", "design": {"Al": 0, "Mg": 0, "Sr": 0, "La": 56, "Y": 0, "Sc": 0, "Ta": 0, "Ti": 0, "nitrogen": 11}, "nominal_atomic_percent": {"La": 21.29, "Si": 16.73, "O": 55.16, "N": 6.82}, "method": "One small cell of this glass, which a learned potential quenched from the melt. r²SCAN in the DFT code relaxed the atoms without spin, in a cell whose volume the potential had set, and HSE06 was run on the result. A gap lies between a cell's highest filled and lowest empty levels at Γ, so tail and defect states count. The formation energy is from the elements' crystals and O₂ and N₂ molecules, with no correction. The quench is many orders of magnitude faster than any real melt's, and the glass has no hydrogen or pores, so a deposited film may be denser or lighter. This composition may crystallise, unmix or lose nitrogen when it is really melted.", "check_against_measurements": "None of these values has been checked against measurements.", "atoms_in_the_cell": {"La": 17, "N": 5, "O": 44, "Si": 13}, "shows_crystalline_order": false, "formation_energy_ev_per_atom": -3.182, "r2scan_gap_ev": 3.732, "hse06_gap_ev": 4.7, "relaxation": {"converged": true, "steps": 8, "energy_change_ev": -0.121, "largest_force_left_ev_per_angstrom": 0.022}, "structure_from_the_learned_potential": {"cubic_cell_side_angstrom": 10.564, "positions_angstrom": {"La": [[10.491, 4.254, 6.807], [7.039, 3.924, 9.307], [6.079, 7.822, 5.39], [3.836, 3.635, 7.322], [1.402, 6.721, 9.031], [7.437, 2.607, 2.187], [2.457, 6.603, 5.093], [3.869, 1.096, 1.135], [0.639, 2.53, 3.543], [3.212, 10.492, 5.022], [9.978, 9.901, 4.916], [0.086, 3.45, 10.296], [8.08, 7.429, 8.526], [4.105, 9.061, 8.295], [5.508, 8.286, 1.286], [8.675, 6.18, 1.844], [1.457, 8.611, 2.101]], "N": [[7.909, 5.841, 4.833], [7.875, 0.971, 4.087], [0.043, 0.434, 8.29], [2.335, 4.965, 0.229], [0.942, 1.057, 5.603]], "O": [[1.897, 9.192, 9.552], [6.799, 9.113, 3.064], [7.861, 0.333, 9.064], [6.765, 4.855, 2.532], [1.593, 8.823, 4.381], [2.788, 0.373, 7.412], [4.685, 4.506, 9.431], [1.417, 1.479, 0.771], [0.435, 6.763, 0.863], [0.357, 4.459, 2.055], [4.951, 6.67, 3.55], [0.029, 6.259, 5.624], [3.552, 9.548, 1.848], [4.214, 2.37, 5.414], [9.619, 7.617, 3.596], [1.515, 2.689, 7.838], [3.785, 8.276, 6.099], [10.32, 9.978, 0.273], [8.456, 4.226, 0.472], [8.706, 8.13, 6.029], [6.443, 1.953, 0.204], [5.77, 1.909, 8.349], [6.196, 8.258, 7.701], [5.378, 10.274, 10.024], [2.254, 5.453, 7.238], [8.556, 1.048, 6.587], [7.045, 3.215, 5.673], [5.487, 5.26, 6.14], [5.641, 0.938, 2.662], [7.384, 7.275, 0.253], [0.263, 0.111, 2.73], [3.833, 7.066, 9.803], [7.82, 5.095, 7.398], [10.258, 5.259, 8.855], [4.815, 5.765, 1.188], [2.286, 4.002, 4.658], [9.065, 2.667, 8.562], [2.206, 6.382, 2.699], [9.427, 2.999, 4.938], [10.164, 8.367, 8.755], [4.47, 3.951, 3.124], [2.94, 1.864, 3.227], [9.51, 1.838, 1.312], [5.589, 10.197, 5.039]], "Si": [[8.146, 2.058, 5.337], [5.242, 5.328, 2.721], [0.059, 0.695, 1.227], [3.547, 3.086, 4.152], [6.489, 0.026, 3.736], [1.429, 5.585, 1.532], [6.351, 0.924, 9.484], [7.058, 4.87, 5.929], [9.201, 6.894, 5.028], [9.012, 1.101, 8.159], [3.891, 5.534, 10.412], [0.367, 9.67, 9.32], [1.338, 1.141, 7.249]]}}, "structure_relaxed_by_dft": {"cubic_cell_side_angstrom": 10.564, "positions_angstrom": {"La": [[10.545, 4.258, 6.801], [7.049, 3.949, 9.297], [6.092, 7.833, 5.386], [3.852, 3.63, 7.308], [1.396, 6.723, 9.014], [7.431, 2.614, 2.166], [2.459, 6.608, 5.09], [3.846, 1.101, 1.131], [0.62, 2.505, 3.563], [3.208, 10.493, 5.049], [9.955, 9.88, 4.932], [0.108, 3.412, 10.283], [8.063, 7.458, 8.542], [4.106, 9.029, 8.317], [5.526, 8.286, 1.317], [8.686, 6.174, 1.858], [1.432, 8.586, 2.11]], "N": [[7.907, 5.836, 4.834], [7.868, 0.998, 4.085], [0.043, 0.451, 8.311], [2.326, 4.952, 0.205], [0.964, 1.062, 5.615]], "O": [[1.888, 9.195, 9.56], [6.858, 9.114, 3.066], [7.855, 0.349, 9.045], [6.76, 4.853, 2.506], [1.598, 8.816, 4.394], [2.783, 0.352, 7.45], [4.698, 4.544, 9.408], [1.401, 1.406, 0.758], [0.423, 6.74, 0.854], [0.387, 4.43, 2.051], [4.988, 6.708, 3.503], [0.032, 6.309, 5.681], [3.545, 9.577, 1.837], [4.227, 2.366, 5.389], [9.64, 7.605, 3.602], [1.547, 2.677, 7.878], [3.77, 8.281, 6.132], [10.299, 9.925, 0.286], [8.481, 4.219, 0.475], [8.667, 8.143, 5.998], [6.47, 1.974, 0.185], [5.739, 1.91, 8.35], [6.192, 8.256, 7.715], [5.393, 10.284, 10.034], [2.251, 5.437, 7.206], [8.566, 1.041, 6.581], [7.063, 3.219, 5.795], [5.471, 5.259, 6.111], [5.679, 0.901, 2.606], [7.386, 7.273, 0.271], [0.232, 0.098, 2.739], [3.813, 7.071, 9.819], [7.781, 5.205, 7.43], [10.291, 5.224, 8.839], [4.799, 5.766, 1.183], [2.272, 3.988, 4.673], [9.063, 2.684, 8.532], [2.205, 6.379, 2.679], [9.404, 3.026, 4.927], [10.173, 8.372, 8.721], [4.46, 3.977, 3.146], [2.928, 1.879, 3.213], [9.491, 1.81, 1.284], [5.588, 10.182, 5.005]], "Si": [[8.141, 2.076, 5.353], [5.244, 5.333, 2.706], [0.033, 0.656, 1.228], [3.533, 3.088, 4.149], [6.501, 0.02, 3.725], [1.426, 5.574, 1.516], [6.344, 0.936, 9.479], [7.056, 4.89, 5.958], [9.2, 6.89, 5.031], [9.011, 1.117, 8.153], [3.886, 5.533, 10.406], [0.364, 9.665, 9.321], [1.352, 1.146, 7.264]]}}, "run_times": ["a learned potential's quench at 7 K/ps in LAMMPS, 4 melts to a run, 4 runs (400 to 402 atoms): 2,734 to 4,361 s each on 4 vCPUs (AMD EPYC).", "a learned potential's quench of 6 small cells in LAMMPS (79 atoms): 230 s on 4 vCPUs (AMD EPYC).", "r²SCAN relaxation, 6 runs (79 to 84 atoms): 66 to 125 s each on 16 vCPUs (Intel Xeon).", "r²SCAN single point, 6 runs (79 to 84 atoms): 8 to 15 s each on 16 vCPUs (Intel Xeon).", "HSE06 single point, 6 runs (79 to 84 atoms): 17 to 55 s each on 16 vCPUs (AMD EPYC, Intel Xeon)."]}